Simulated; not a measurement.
{"series": "Adsorption of the dimethylaminosilanes on bare α-Al₂O₃(0001)", "what_changes": "the number of amino groups", "about": "These values are gathered from the members' own records, and the series may have further members that aren't given here. A pair of members is compared in the methods that have both. The methods disagree on it if two put it in opposite orders, each by more than any stated margin, and it's otherwise too close to tell if one is within that margin. Signs are counted likewise. A percentage is null where the mean size is within the margin. Agreement between methods doesn't show that they're right.", "quantities": [{"quantity": "adsorption energy, in eV", "methods_and_checks": ["Plane-wave PAW DFT, with one adsorbate in a periodic slab's cell. A learned potential proposed the poses, r²SCAN+rVV10 relaxed the best, and the other functionals took its lowest structure, which they relaxed again on metals and left as it was elsewhere, so another form may be lower in them. Each value is for the lowest structure found in which the adsorbate stays whole, counted from the clean slab and the free adsorbate, and is negative for binding. A member that reacted in every start, or in effect in its lowest structure, is missing. Reactions weren't searched for and no barrier was calculated, so a member with no remark on a lower product may be only metastable too. Members can also differ in their cell, as each one's coverage shows, and unlike surfaces in their slab's thickness and in how fully they're ended."], "members": [{"member": "SiH4", "note": "0.7 per nm²; H partly bonded to the surface's Al at 1.88 Å; the search also met a lower product of a reaction, at -1.11 eV in r²SCAN+rVV10; its class is unchecked against measurements", "r²SCAN+rVV10": -0.54, "rev-vdW-DF2": -0.48, "RPBE-D3": -0.49, "HSE06-D3": -0.64, "ωB97M-V": -0.53}, {"member": "SiH2(NMe2)2", "note": "0.7 per nm²; N bonded to the surface's Al at 1.87 Å, with 1 Si–N bond much stretched, with 1 Al–O bond of the slab opened; its class is unchecked against measurements; its own record has a doubt", "r²SCAN+rVV10": -3.21, "rev-vdW-DF2": -2.96, "RPBE-D3": -2.98, "HSE06-D3": -3.4, "ωB97M-V": -3.28}, {"member": "SiH(NMe2)3", "note": "0.7 per nm²; N bonded to the surface's Al at 2.02 Å; its class is unchecked against measurements", "r²SCAN+rVV10": -2.47, "rev-vdW-DF2": -2.16, "RPBE-D3": -2.23, "HSE06-D3": -2.67, "ωB97M-V": -2.56}], "agreement": {"margin": 0.05, "all methods": {"on_each_member's_sign": {"agree": 3, "disagree": 0}, "on_each_pair's_order": {"agree": 3, "disagree": 0}}, "rev-vdW-DF2 against r²SCAN+rVV10": {"on_each_member's_sign": {"agree": 3, "disagree": 0}, "on_each_pair's_order": {"agree": 3, "disagree": 0}, "mean_difference": 0.207, "mean_absolute_difference_as_percent_of_the_mean_size": 10.0, "mean_absolute_difference_in_changes_between_members_as_percent_of_their_mean_size": 9.4}, "RPBE-D3 against r²SCAN+rVV10": {"on_each_member's_sign": {"agree": 3, "disagree": 0}, "on_each_pair's_order": {"agree": 3, "disagree": 0}, "mean_difference": 0.173, "mean_absolute_difference_as_percent_of_the_mean_size": 8.4, "mean_absolute_difference_in_changes_between_members_as_percent_of_their_mean_size": 7.1}, "HSE06-D3 against r²SCAN+rVV10": {"on_each_member's_sign": {"agree": 3, "disagree": 0}, "on_each_pair's_order": {"agree": 3, "disagree": 0}, "mean_difference": -0.163, "mean_absolute_difference_as_percent_of_the_mean_size": 7.9, "mean_absolute_difference_in_changes_between_members_as_percent_of_their_mean_size": 3.7}, "ωB97M-V against r²SCAN+rVV10": {"on_each_member's_sign": {"agree": 3, "disagree": 0}, "on_each_pair's_order": {"agree": 3, "disagree": 0}, "mean_difference": -0.05, "mean_absolute_difference_as_percent_of_the_mean_size": 2.7, "mean_absolute_difference_in_changes_between_members_as_percent_of_their_mean_size": 3.7}}}]}